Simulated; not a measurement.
{"series": "Pairs of Li on a site of Ga with a defect between the sites in β-Ga2O3, at the charge -1", "what_changes": "the partner", "about": "These values are gathered from the members' own records, and the series may have further members that aren't given here. A pair of members is compared in the methods that have both. The methods disagree on it if two put it in opposite orders, each by more than any stated margin, and it's otherwise too close to tell if one is within that margin. Signs are counted likewise. A percentage is null where the mean size is within the margin. Agreement between methods doesn't show that they're right.", "quantities": [{"quantity": "the relaxation volume with the Fermi level tied to the valence band's edge, in Å³", "methods_and_checks": ["Plane-wave PAW DFT, from supercells' stresses, with each method on its own lattice. Against measurements, and as a share of their mean size, HSE06 missed the volumes of 12 dopants in Si, Ge, GaAs and diamond by 20% on average, the pressure shifts of 16 levels in Si, Ge, GaAs and InP by 19%, and the traceless dipoles of 6 defects in Si and diamond by 26%, with every clear sign right. Most of those levels' shifts are largely the band's own. No other host was checked, and so no oxide or nitride."], "members": [{"member": "an interstitial H", "HSE06": 1.6, "DD-r²SCAN": 1.5, "r²SCAN": 1.7}, {"member": "an interstitial Li", "HSE06": 6.9, "DD-r²SCAN": 6.8, "r²SCAN": 7.2}], "agreement": {"margin": 0.7, "all methods": {"on_each_member's_sign": {"agree": 2, "disagree": 0}, "on_each_pair's_order": {"agree": 1, "disagree": 0}}, "DD-r²SCAN against HSE06": {"on_each_member's_sign": {"agree": 2, "disagree": 0}, "on_each_pair's_order": {"agree": 1, "disagree": 0}, "mean_difference": -0.1, "mean_absolute_difference_as_percent_of_the_mean_size": 2.4, "mean_absolute_difference_in_changes_between_members_as_percent_of_their_mean_size": 0.0}, "r²SCAN against HSE06": {"on_each_member's_sign": {"agree": 2, "disagree": 0}, "on_each_pair's_order": {"agree": 1, "disagree": 0}, "mean_difference": 0.2, "mean_absolute_difference_as_percent_of_the_mean_size": 4.7, "mean_absolute_difference_in_changes_between_members_as_percent_of_their_mean_size": 3.8}}}]}